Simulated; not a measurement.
{"series": "Zr4Al3 (space group P6/mmm) with any excess held in solution", "what_changes": "the composition", "about": "These values are gathered from the members' own records, and the series may have further members that aren't given here. A pair of members is compared in the methods that have both. The methods disagree on it if two put it in opposite orders, each by more than any stated margin, and it's otherwise too close to tell if one is within that margin. Signs are counted likewise. A percentage is null where the mean size is within the margin. Agreement between methods doesn't show that they're right.", "quantities": [{"quantity": "the activation energy for carrying Al through the bulk, in the direction where it's least, in eV", "methods_and_checks": ["Plane-wave DFT, on the structures of each member's meta-GGA, which began from a learned potential's search. PBEsol and RPBE are single points. An activation energy is the slope of the net transport's Arrhenius plot at 300 °C, with dilute defects in equilibrium, and includes their formation. In a compound a tracer's can be lower. This method missed its lab check. The main method differed from the measured values of 12 energies of vacancies' formation and migration by 12% on average; 5 elements' activation energies of self-diffusion by 3% on average; 5 elements' diffusion coefficients at high temperatures by a factor of 6.9 on average (all too low); 7 tracers' activation energies in compounds by 27% on average (5 too high); and 4 tracers' diffusion coefficients in compounds by a factor of 110 on average (all too low). Those are in Al, Co, Cu, Mo, MoSi2, Ni2Si, Ni3Al, NiAl, TiAl and W, and we found no firm value for Ru, Rh or Ir. Only the compounds' tracers were outside our limits. Compounds were taken as exactly stoichiometric, though a slight excess of one element can move their energies by more than these misses."], "members": [{"member": "0.2 at.% more Zr", "note": "It leaves out the Al antisite with a vacancy, which could be faster. For the Al vacancy: The potential's search left paths untried or unsettled that might be lower along c. For the Zr vacancy: The potential's search left paths untried or unsettled that might be lower in the basal plane. For the Zr antisite with a vacancy: The potential's search left paths untried or unsettled that might be lower along c. The search found other magnetic states, lower by up to 0.12 eV in r²SCAN. Their energies are used, but their structures weren't relaxed again. r²SCAN tends to overstate metals' magnetism. For the Al interstitial: The potential's search left paths untried or unsettled that might be lower.", "r²SCAN": 2.39, "PBEsol": 2.28, "RPBE": 2.12}, {"member": "stoichiometric", "note": "It leaves out the Al antisite with a vacancy, which could be faster. For the Al vacancy: The potential's search left paths untried or unsettled that might be lower along c. For the Zr vacancy: The potential's search left paths untried or unsettled that might be lower in the basal plane. For the Zr antisite with a vacancy: The potential's search left paths untried or unsettled that might be lower along c. The search found other magnetic states, lower by up to 0.12 eV in r²SCAN. Their energies are used, but their structures weren't relaxed again. r²SCAN tends to overstate metals' magnetism. For the Al interstitial: The potential's search left paths untried or unsettled that might be lower.", "r²SCAN": 3.3, "PBEsol": 3.09, "RPBE": 2.93}, {"member": "0.2 at.% more Al", "note": "It leaves out the Al antisite with a vacancy, which could be faster. For the Zr vacancy: The potential's search left paths untried or unsettled that might be lower in the basal plane. For the Al interstitial: The potential's search left paths untried or unsettled that might be lower.", "r²SCAN": 3.63, "PBEsol": 3.51, "RPBE": 3.38}], "agreement": {"margin": 0.05, "all methods": {"on_each_member's_sign": {"agree": 3, "disagree": 0}, "on_each_pair's_order": {"agree": 3, "disagree": 0}}, "PBEsol against r²SCAN": {"on_each_member's_sign": {"agree": 3, "disagree": 0}, "on_each_pair's_order": {"agree": 3, "disagree": 0}, "mean_difference": -0.147, "mean_absolute_difference_as_percent_of_the_mean_size": 4.7, "mean_absolute_difference_in_changes_between_members_as_percent_of_their_mean_size": 8.1}, "RPBE against r²SCAN": {"on_each_member's_sign": {"agree": 3, "disagree": 0}, "on_each_pair's_order": {"agree": 3, "disagree": 0}, "mean_difference": -0.297, "mean_absolute_difference_as_percent_of_the_mean_size": 9.5, "mean_absolute_difference_in_changes_between_members_as_percent_of_their_mean_size": 9.7}}}, {"quantity": "the activation energy for carrying Zr through the bulk, in the direction where it's least, in eV", "methods_and_checks": ["Plane-wave DFT, on the structures of each member's meta-GGA, which began from a learned potential's search. PBEsol and RPBE are single points. An activation energy is the slope of the net transport's Arrhenius plot at 300 °C, with dilute defects in equilibrium, and includes their formation. In a compound a tracer's can be lower. This method missed its lab check. The main method differed from the measured values of 12 energies of vacancies' formation and migration by 12% on average; 5 elements' activation energies of self-diffusion by 3% on average; 5 elements' diffusion coefficients at high temperatures by a factor of 6.9 on average (all too low); 7 tracers' activation energies in compounds by 27% on average (5 too high); and 4 tracers' diffusion coefficients in compounds by a factor of 110 on average (all too low). Those are in Al, Co, Cu, Mo, MoSi2, Ni2Si, Ni3Al, NiAl, TiAl and W, and we found no firm value for Ru, Rh or Ir. Only the compounds' tracers were outside our limits. Compounds were taken as exactly stoichiometric, though a slight excess of one element can move their energies by more than these misses."], "members": [{"member": "0.2 at.% more Zr", "note": "It leaves out the Al antisite with a vacancy, which could be faster. For the Al vacancy: The potential's search left paths untried or unsettled that might be lower along c. For the Zr vacancy: The potential's search left paths untried or unsettled that might be lower in the basal plane. For the Zr antisite with a vacancy: The potential's search left paths untried or unsettled that might be lower along c. The search found other magnetic states, lower by up to 0.12 eV in r²SCAN. Their energies are used, but their structures weren't relaxed again. r²SCAN tends to overstate metals' magnetism. For the Al interstitial: The potential's search left paths untried or unsettled that might be lower.", "r²SCAN": 2.44, "PBEsol": 2.34, "RPBE": 2.18}, {"member": "stoichiometric", "note": "It leaves out the Al antisite with a vacancy, which could be faster. For the Al vacancy: The potential's search left paths untried or unsettled that might be lower along c. For the Zr vacancy: The potential's search left paths untried or unsettled that might be lower in the basal plane. For the Zr antisite with a vacancy: The potential's search left paths untried or unsettled that might be lower along c. The search found other magnetic states, lower by up to 0.12 eV in r²SCAN. Their energies are used, but their structures weren't relaxed again. r²SCAN tends to overstate metals' magnetism. For the Al interstitial: The potential's search left paths untried or unsettled that might be lower.", "r²SCAN": 2.63, "PBEsol": 2.51, "RPBE": 2.29}, {"member": "0.2 at.% more Al", "note": "It leaves out the Al antisite with a vacancy, which could be faster. For the Zr vacancy: The potential's search left paths untried or unsettled that might be lower in the basal plane. For the Al interstitial: The potential's search left paths untried or unsettled that might be lower.", "r²SCAN": 1.95, "PBEsol": 1.9, "RPBE": 1.68}], "agreement": {"margin": 0.05, "all methods": {"on_each_member's_sign": {"agree": 3, "disagree": 0}, "on_each_pair's_order": {"agree": 3, "disagree": 0}}, "PBEsol against r²SCAN": {"on_each_member's_sign": {"agree": 3, "disagree": 0}, "on_each_pair's_order": {"agree": 3, "disagree": 0}, "mean_difference": -0.09, "mean_absolute_difference_as_percent_of_the_mean_size": 3.8, "mean_absolute_difference_in_changes_between_members_as_percent_of_their_mean_size": 10.3}, "RPBE against r²SCAN": {"on_each_member's_sign": {"agree": 3, "disagree": 0}, "on_each_pair's_order": {"agree": 3, "disagree": 0}, "mean_difference": -0.29, "mean_absolute_difference_as_percent_of_the_mean_size": 12.4, "mean_absolute_difference_in_changes_between_members_as_percent_of_their_mean_size": 11.8}}}, {"quantity": "the activation energy for carrying whole formula units through the bulk, in the direction where it's least, in eV", "methods_and_checks": ["Plane-wave DFT, on the structures of each member's meta-GGA, which began from a learned potential's search. PBEsol and RPBE are single points. An activation energy is the slope of the net transport's Arrhenius plot at 300 °C, with dilute defects in equilibrium, and includes their formation. In a compound a tracer's can be lower. This method missed its lab check. The main method differed from the measured values of 12 energies of vacancies' formation and migration by 12% on average; 5 elements' activation energies of self-diffusion by 3% on average; 5 elements' diffusion coefficients at high temperatures by a factor of 6.9 on average (all too low); 7 tracers' activation energies in compounds by 27% on average (5 too high); and 4 tracers' diffusion coefficients in compounds by a factor of 110 on average (all too low). Those are in Al, Co, Cu, Mo, MoSi2, Ni2Si, Ni3Al, NiAl, TiAl and W, and we found no firm value for Ru, Rh or Ir. Only the compounds' tracers were outside our limits. Compounds were taken as exactly stoichiometric, though a slight excess of one element can move their energies by more than these misses."], "members": [{"member": "0.2 at.% more Zr", "note": "It leaves out the Al antisite with a vacancy, which could be faster. For the Al vacancy: The potential's search left paths untried or unsettled that might be lower along c. For the Zr vacancy: The potential's search left paths untried or unsettled that might be lower in the basal plane. For the Zr antisite with a vacancy: The potential's search left paths untried or unsettled that might be lower along c. The search found other magnetic states, lower by up to 0.12 eV in r²SCAN. Their energies are used, but their structures weren't relaxed again. r²SCAN tends to overstate metals' magnetism. For the Al interstitial: The potential's search left paths untried or unsettled that might be lower.", "r²SCAN": 2.44, "PBEsol": 2.34, "RPBE": 2.18}, {"member": "stoichiometric", "note": "It leaves out the Al antisite with a vacancy, which could be faster. For the Al vacancy: The potential's search left paths untried or unsettled that might be lower along c. For the Zr vacancy: The potential's search left paths untried or unsettled that might be lower in the basal plane. For the Zr antisite with a vacancy: The potential's search left paths untried or unsettled that might be lower along c. The search found other magnetic states, lower by up to 0.12 eV in r²SCAN. Their energies are used, but their structures weren't relaxed again. r²SCAN tends to overstate metals' magnetism. For the Al interstitial: The potential's search left paths untried or unsettled that might be lower.", "r²SCAN": 4.95, "PBEsol": 4.57, "RPBE": 4.42}, {"member": "0.2 at.% more Al", "note": "It leaves out the Al antisite with a vacancy, which could be faster. For the Zr vacancy: The potential's search left paths untried or unsettled that might be lower in the basal plane. For the Al interstitial: The potential's search left paths untried or unsettled that might be lower.", "r²SCAN": 4.52, "PBEsol": 4.26, "RPBE": 4.15}], "agreement": {"margin": 0.05, "all methods": {"on_each_member's_sign": {"agree": 3, "disagree": 0}, "on_each_pair's_order": {"agree": 3, "disagree": 0}}, "PBEsol against r²SCAN": {"on_each_member's_sign": {"agree": 3, "disagree": 0}, "on_each_pair's_order": {"agree": 3, "disagree": 0}, "mean_difference": -0.247, "mean_absolute_difference_as_percent_of_the_mean_size": 6.2, "mean_absolute_difference_in_changes_between_members_as_percent_of_their_mean_size": 11.2}, "RPBE against r²SCAN": {"on_each_member's_sign": {"agree": 3, "disagree": 0}, "on_each_pair's_order": {"agree": 3, "disagree": 0}, "mean_difference": -0.387, "mean_absolute_difference_as_percent_of_the_mean_size": 9.7, "mean_absolute_difference_in_changes_between_members_as_percent_of_their_mean_size": 10.8}}}]}